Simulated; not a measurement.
{"material": "P-3m1 ZrS₂(0001) on I4₁/amd TbVO₄(100)", "family": "junctions of semiconductors and insulators", "design": {"substrate": "TbVO4", "film": "ZrS2", "fit": 1}, "method": "One abrupt interface between two stoichiometric slabs in vacuum, at 0 K, with the film strained to the substrate. Indices are on the axes of each space group's standard setting. Each crystal was relaxed beforehand in r²SCAN+rVV10 in VASP. The learned potential PET-MAD ranked its faces and endings, and with D3 chose the arrangement, and but for magnetic metals and some other magnets set the film's thinning and inner displacements and each slab's far face, which DFT holds as they are. r²SCAN+rVV10 in our DFT code (PAW, 480 eV, dipole correction) relaxed up to 6 Å on each side of the interface, and the same atoms of each slab alone, for up to three pairs of endings. The values are those of the pair with the highest work of separation less the cost of its two cuts, which is the potential's less what the bare slabs gain in DFT. Band edges are those of the unstrained bulk crystals in HSE06, plus any spin–orbit shift from r²SCAN in VASP, lined up by the atoms' potentials in each slab's middle, and followed to the interface along any field there.", "check_against_measurements": {"summary": "The valence offsets were compared with published measurements on 103 pairs, whatever face was measured, and the conduction offsets on 40, many of them derived from measured gaps. They were 0.91 and 0.93 eV off (root mean square). Half of the valence offsets were within 0.38 eV, but 19 missed by over 1 eV, and the worst by 3.9 eV. Sorted afterwards, those with a face that is said to be made neutral by a partly filled plane, or with a warning of a field, did no better than predicting no change, and those with a gap of over 6 eV were about 1.2 eV off. The work and the dipole are unchecked. About a fifth of the library was added after this comparison: most of its magnets, ordered alloys and semimetals, every crystal of over 24 atoms, and those with Pr, Nd or a noble gas.", "properties": {"valence offset": {"bar": "missed, with a mean error in a change of 0.92 eV, against a bar of 0.35 and 1.76 for predicting no change", "least_change_taken_as_resolved": "0.95 eV"}, "conduction offset": {"bar": "missed, with a mean error in a change of 0.70 eV, against a bar of 0.35 and 1.42 for predicting no change", "least_change_taken_as_resolved": "0.95 eV"}}}, "known_limit": "Where our DFT code holds a lanthanide's 4f shell in the core, it uses pslibrary's PAW files with an added f projector. That projector was set by agreement with VASP, so a repeat in VASP isn't wholly independent.", "warnings": ["The 4f electrons of Tb are held in the core, as for a trivalent atom, by pslibrary's PAW files with an added f projector that was set by agreement with VASP.", "Nothing tests how far the two crystals would react in time, or whether this interface could be grown. Other faces, endings or oxygen contents can give very different values."], "substrate": {"formula": "TbVO4", "space_group": "I4_1/amd", "lattice_lengths_A": [7.128, 7.128, 6.293], "face": "(100)", "cells_in_the_ending": 1, "outer_planes_before_relaxing": "O₂, Tb₂V₂O₄ at 1.3 Å, O₂ at 2.6 Å", "on_the_relaxed_bare_face": "each element's outermost atom lies at a depth of 0.0 Å for O, 1.2 Å for V and 1.3 Å for Tb", "hse06_gap_eV": 4.46, "r2scan_rvv10_gap_without_spin_orbit_coupling_eV": 3.3, "spin_orbit_coupling_included": true, "bare_ionisation_energy_eV": 8.65, "bare_electron_affinity_eV": 4.19}, "film": {"formula": "ZrS2", "space_group": "P-3m1", "lattice_lengths_A": [3.678, 3.678, 5.856], "face": "(0001)", "cells_in_the_ending": 1, "outer_planes_before_relaxing": "S, Zr at 1.4 Å, S at 2.9 Å", "on_the_relaxed_bare_face": "each element's outermost atom lies at a depth of 0.0 Å for S and 1.5 Å for Zr", "note": "The lattice lengths are the unstrained crystal's, and the bare levels the strained film's.", "hse06_gap_eV": 1.67, "r2scan_rvv10_gap_without_spin_orbit_coupling_eV": 1.17, "spin_orbit_coupling_included": true, "bare_ionisation_energy_eV": 6.78, "bare_electron_affinity_eV": 5.11}, "fit": "4 cells of ZrS₂(0001) on 1 of TbVO₄(100), with [1-100] along [001], in 44.9 Å² and 120 atoms; the film is strained by −1.2% and −3.1% in the plane and +2.6% along its normal", "values": {"valence_offset_eV": 1.67, "conduction_offset_eV": -1.11, "work_of_separation_J_per_m2": 0.34, "shortest_distance_across_A": 2.9, "interface_dipole_eV": -0.19, "alignment": "straddling (type I), with the lower conduction edge in ZrS₂ and the higher valence edge in ZrS₂"}, "standard_errors": {}, "definitions": {"valence_offset_eV": "The film's valence edge less the substrate's.", "conduction_offset_eV": "The film's conduction edge less the substrate's.", "work_of_separation_J_per_m2": "The energy to part the interface into two relaxed slabs, with the film still strained.", "shortest_distance_across_A": "The shortest distance between an atom of the substrate and one of the film.", "interface_dipole_eV": "How far joining raises the film's levels against the substrate's, from where a common vacuum level puts them."}, "search": ["the learned potential PET-MAD, with D3's dispersion, relaxed 32 placings, and has a work of separation of 0.39 J/m² for this one", "TbVO₄ ends, before relaxing and in one cell of its face, in O₂, Tb₂V₂O₄ at 1.3 Å, O₂ at 2.6 Å", "ZrS₂ ends, before relaxing and in one cell of its face, in S, Zr at 1.4 Å, S at 2.9 Å", "the potential has no spin, and was given Y in place of Tb"], "other_endings": [], "bonding": "shortest distance across 2.90 Å (S–O, the film's atom first); contacts within 1.17 times their covalent radii and 0.7 Å of both atoms' shortest: S–Tb 2.2 per nm² at 3.46 Å", "structure": {"cell_A": [[6.293, 0.0, 0.0], [0.0, 7.128, 0.0], [0.0, 0.0, 57.6]], "symbols": "O O Tb Tb V V O O O O O O O O Tb Tb V V O O O O O O O O Tb Tb V V O O O O O O O O Tb Tb V V O O O O O O O O Tb Tb V V O O O O O O O O Tb Tb V V O O O O O O S Zr S S Zr S S Zr S S Zr S S Zr S S Zr S S Zr S S Zr S S Zr S S Zr S S Zr S S Zr S S Zr S S Zr S S Zr S S Zr S", "substrate_atoms": 72, "positions_from_the_learned_potential_A": [[5.13, 3.56, 7.19], [5.89, 0.0, 7.19], [1.53, 7.12, 8.51], [3.19, 3.56, 8.52], [6.29, 3.56, 8.38], [4.73, 7.12, 8.38], [1.14, 2.26, 8.33], [3.59, 1.3, 8.33], [1.14, 4.86, 8.32], [3.59, 5.82, 8.32], [5.79, 7.12, 9.76], [5.23, 3.56, 9.75], [2.04, 7.12, 10.69], [2.68, 3.56, 10.69], [4.73, 3.56, 11.98], [6.28, 7.13, 11.98], [3.15, 7.13, 12.0], [1.57, 3.56, 12.0], [4.24, 5.82, 12.01], [0.48, 4.87, 12.0], [4.24, 1.31, 12.0], [0.49, 2.25, 12.0], [2.67, 3.56, 13.3], [2.05, 0.0, 13.3], [5.2, 3.56, 14.23], [5.81, 0.0, 14.23], [1.57, 7.13, 15.55], [3.15, 3.56, 15.55], [0.0, 3.56, 15.55], [4.72, 0.0, 15.55], [1.09, 2.25, 15.55], [3.63, 1.31, 15.55], [1.09, 4.88, 15.55], [3.63, 5.81, 15.55], [5.81, 0.0, 16.86], [5.2, 3.56, 16.86], [2.05, 0.0, 17.8], [2.67, 3.56, 17.8], [4.72, 3.56, 19.11], [0.0, 0.0, 19.11], [3.15, 0.0, 19.11], [1.57, 3.56, 19.11], [4.24, 5.81, 19.11], [0.48, 4.88, 19.11], [4.24, 1.31, 19.11], [0.48, 2.25, 19.11], [2.67, 3.56, 20.43], [2.05, 0.0, 20.43], [5.2, 3.56, 21.36], [5.81, 0.0, 21.36], [1.58, 0.0, 22.68], [3.14, 3.56, 22.67], [0.0, 3.57, 22.67], [4.72, 0.0, 22.67], [1.09, 2.25, 22.66], [3.63, 1.31, 22.66], [1.09, 4.88, 22.65], [3.63, 5.82, 22.66], [5.82, 0.0, 23.98], [5.19, 3.57, 23.98], [2.07, 7.12, 24.89], [2.65, 3.56, 24.88], [4.69, 3.56, 26.17], [0.02, 7.13, 26.19], [3.14, 0.0, 26.26], [1.57, 3.56, 26.23], [4.27, 5.82, 26.33], [0.44, 4.87, 26.29], [4.27, 1.31, 26.33], [0.44, 2.26, 26.29], [2.71, 3.57, 27.43], [1.98, 0.0, 27.45], [4.96, 1.77, 50.41], [3.9, 7.11, 48.93], [5.99, 7.12, 47.46], [4.93, 1.77, 44.51], [3.88, 7.12, 43.03], [5.96, 7.12, 41.55], [4.93, 1.77, 38.5], [3.88, 7.12, 37.02], [5.96, 7.12, 35.55], [4.94, 1.78, 32.62], [3.83, 7.12, 31.2], [5.9, 7.13, 29.62], [4.96, 5.34, 50.41], [3.9, 3.55, 48.93], [5.99, 3.55, 47.46], [4.93, 5.34, 44.51], [3.88, 3.55, 43.03], [5.96, 3.55, 41.55], [4.93, 5.34, 38.5], [3.88, 3.55, 37.02], [5.96, 3.55, 35.55], [4.94, 5.35, 32.63], [3.84, 3.56, 31.19], [5.9, 3.56, 29.62], [1.82, 3.55, 50.41], [0.76, 1.76, 48.93], [2.84, 1.77, 47.46], [1.79, 3.55, 44.51], [0.73, 1.77, 43.03], [2.82, 1.77, 41.55], [1.79, 3.55, 38.5], [0.73, 1.77, 37.02], [2.82, 1.77, 35.55], [1.72, 3.56, 32.6], [0.71, 1.78, 31.1], [2.81, 1.78, 29.72], [1.82, 7.12, 50.41], [0.76, 5.33, 48.93], [2.84, 5.33, 47.46], [1.79, 7.12, 44.51], [0.73, 5.33, 43.03], [2.82, 5.33, 41.55], [1.79, 7.12, 38.5], [0.73, 5.33, 37.02], [2.82, 5.33, 35.55], [1.72, 0.0, 32.61], [0.71, 5.34, 31.1], [2.81, 5.35, 29.72]], "relaxed_positions_A": [[5.13, 3.56, 7.19], [5.89, 0.0, 7.19], [1.53, 7.12, 8.51], [3.19, 3.56, 8.52], [6.29, 3.56, 8.38], [4.73, 7.12, 8.38], [1.14, 2.26, 8.33], [3.59, 1.3, 8.33], [1.14, 4.86, 8.32], [3.59, 5.82, 8.32], [5.79, 7.12, 9.76], [5.23, 3.56, 9.75], [2.04, 7.12, 10.69], [2.68, 3.56, 10.69], [4.73, 3.56, 11.98], [6.28, 7.13, 11.98], [3.15, 7.13, 12.0], [1.57, 3.56, 12.0], [4.24, 5.82, 12.01], [0.48, 4.87, 12.0], [4.24, 1.31, 12.0], [0.49, 2.25, 12.0], [2.67, 3.56, 13.3], [2.05, 0.0, 13.3], [5.2, 3.56, 14.23], [5.81, 0.0, 14.23], [1.57, 7.13, 15.55], [3.15, 3.56, 15.55], [0.0, 3.56, 15.55], [4.72, 0.0, 15.55], [1.09, 2.25, 15.55], [3.63, 1.31, 15.55], [1.09, 4.88, 15.55], [3.63, 5.81, 15.55], [5.81, 0.0, 16.86], [5.2, 3.56, 16.86], [2.05, 0.0, 17.8], [2.67, 3.56, 17.8], [4.72, 3.56, 19.11], [0.0, 0.0, 19.11], [3.15, 0.0, 19.11], [1.57, 3.56, 19.11], [4.24, 5.81, 19.11], [0.48, 4.88, 19.11], [4.24, 1.31, 19.11], [0.48, 2.25, 19.11], [2.67, 3.56, 20.43], [2.05, 0.0, 20.43], [5.2, 3.56, 21.36], [5.81, 0.0, 21.36], [1.58, 0.0, 22.68], [3.14, 3.56, 22.67], [0.0, 3.56, 22.67], [4.72, 0.0, 22.67], [1.09, 2.25, 22.66], [3.64, 1.31, 22.66], [1.09, 4.88, 22.66], [3.64, 5.82, 22.66], [5.82, 0.0, 23.99], [5.2, 3.56, 23.98], [2.08, 7.13, 24.91], [2.65, 3.56, 24.9], [4.7, 3.56, 26.18], [0.02, 7.13, 26.2], [3.14, 0.0, 26.27], [1.59, 3.56, 26.25], [4.27, 5.82, 26.34], [0.46, 4.87, 26.31], [4.27, 1.31, 26.34], [0.46, 2.26, 26.31], [2.73, 3.56, 27.45], [2.0, 0.0, 27.47], [4.96, 1.78, 50.45], [3.9, 7.12, 48.97], [5.99, 7.12, 47.5], [4.93, 1.78, 44.55], [3.87, 7.12, 43.08], [5.96, 7.12, 41.6], [4.93, 1.78, 38.55], [3.87, 7.12, 37.07], [5.96, 7.12, 35.59], [4.92, 1.78, 32.65], [3.82, 7.13, 31.21], [5.9, 7.13, 29.63], [4.96, 5.34, 50.45], [3.9, 3.55, 48.97], [5.99, 3.56, 47.5], [4.93, 5.34, 44.55], [3.87, 3.56, 43.08], [5.96, 3.56, 41.6], [4.93, 5.34, 38.55], [3.87, 3.56, 37.07], [5.96, 3.56, 35.59], [4.92, 5.34, 32.65], [3.82, 3.56, 31.2], [5.89, 3.56, 29.63], [1.81, 3.56, 50.45], [0.75, 1.77, 48.97], [2.84, 1.78, 47.5], [1.78, 3.56, 44.55], [0.73, 1.78, 43.08], [2.81, 1.78, 41.6], [1.78, 3.56, 38.55], [0.73, 1.78, 37.07], [2.81, 1.78, 35.59], [1.71, 3.56, 32.62], [0.7, 1.78, 31.11], [2.8, 1.77, 29.73], [1.81, 7.13, 50.45], [0.75, 5.34, 48.97], [2.84, 5.34, 47.5], [1.78, 7.12, 44.55], [0.73, 5.34, 43.08], [2.81, 5.34, 41.6], [1.78, 7.12, 38.55], [0.73, 5.34, 37.07], [2.81, 5.34, 35.59], [1.7, -0.0, 32.63], [0.7, 5.34, 31.11], [2.8, 5.35, 29.73]], "largest_force_eV_per_A": 0.056}, "run_times": ["structure search with the learned potential PET-MAD and D3 (120 atoms): 248 s on 16 vCPUs (AMD EPYC).", "r²SCAN+rVV10 potentials and edges of a bulk crystal in our DFT code, 2 runs (3 to 12 atoms): 8 to 11 s each on 16 vCPUs (AMD EPYC, Intel Xeon).", "HSE06 band edges of a bulk crystal in our DFT code (12 atoms): 52 s on 16 vCPUs (AMD EPYC).", "HSE06 band edges of a bulk crystal in our DFT code (3 atoms): 8 s on 16 vCPUs (AMD EPYC).", "r²SCAN+rVV10 relaxation of a slab in our DFT code, 3 runs (48 to 120 atoms): 24 to 175 s each on 16 vCPUs (AMD EPYC).", "r²SCAN+rVV10 single point of a slab in our DFT code, 3 runs (48 to 120 atoms): 31 to 148 s each on 16 vCPUs (AMD EPYC, Intel Xeon)."]}